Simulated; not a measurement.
{"material": "P6₃mc MgTe(10-10) on P-3m1 MgBr₂(0001)", "family": "junctions of semiconductors and insulators", "design": {"substrate": "MgBr2", "film": "MgTe", "fit": 1}, "method": "One abrupt interface between two stoichiometric slabs in vacuum, at 0 K, with the film strained to the substrate. Indices are on the axes of each space group's standard setting. Each crystal was relaxed beforehand in r²SCAN+rVV10 in VASP. The learned potential PET-MAD ranked its faces and endings, and with D3 chose the arrangement, and but for magnetic metals and some other magnets set the film's thinning and inner displacements and each slab's far face, which DFT holds as they are. r²SCAN+rVV10 in our DFT code (PAW, 480 eV, dipole correction) relaxed up to 6 Å on each side of the interface, and the same atoms of each slab alone, for up to three pairs of endings. The values are those of the pair with the highest work of separation less the cost of its two cuts, which is the potential's less what the bare slabs gain in DFT. Band edges are those of the unstrained bulk crystals in HSE06, plus any spin–orbit shift from r²SCAN in VASP, lined up by the atoms' potentials in each slab's middle, and followed to the interface along any field there.", "check_against_measurements": {"summary": "The valence offsets were compared with published measurements on 103 pairs, whatever face was measured, and the conduction offsets on 40, many of them derived from measured gaps. They were 0.91 and 0.93 eV off (root mean square). Half of the valence offsets were within 0.38 eV, but 19 missed by over 1 eV, and the worst by 3.9 eV. Sorted afterwards, those with a face that is said to be made neutral by a partly filled plane, or with a warning of a field, did no better than predicting no change, and those with a gap of over 6 eV were about 1.2 eV off. The work and the dipole are unchecked. About a fifth of the library was added after this comparison: most of its magnets, ordered alloys and semimetals, every crystal of over 24 atoms, and those with Pr, Nd or a noble gas.", "properties": {"valence offset": {"bar": "missed, with a mean error in a change of 0.92 eV, against a bar of 0.35 and 1.76 for predicting no change", "least_change_taken_as_resolved": "0.95 eV"}, "conduction offset": {"bar": "missed, with a mean error in a change of 0.70 eV, against a bar of 0.35 and 1.42 for predicting no change", "least_change_taken_as_resolved": "0.95 eV"}}}, "warnings": ["Nothing tests how far the two crystals would react in time, or whether this interface could be grown. Other faces, endings or oxygen contents can give very different values."], "substrate": {"formula": "MgBr2", "space_group": "P-3m1", "lattice_lengths_A": [3.824, 3.824, 6.25], "face": "(0001)", "cells_in_the_ending": 1, "outer_planes_before_relaxing": "Br, Mg at 1.5 Å, Br at 3.0 Å", "on_the_relaxed_bare_face": "each element's outermost atom lies at a depth of 0.0 Å for Br and 1.5 Å for Mg", "hse06_gap_eV": 5.46, "r2scan_rvv10_gap_without_spin_orbit_coupling_eV": 5.14, "spin_orbit_coupling_included": true, "bare_ionisation_energy_eV": 7.86, "bare_electron_affinity_eV": 2.4}, "film": {"formula": "MgTe", "space_group": "P6_3mc", "lattice_lengths_A": [4.554, 4.554, 7.436], "face": "(10-10)", "cells_in_the_ending": 1, "outer_planes_before_relaxing": "MgTe, MgTe at 1.3 Å", "on_the_relaxed_bare_face": "each element's outermost atom lies at a depth of 0.0 Å for Te and 0.9 Å for Mg", "note": "The lattice lengths are the unstrained crystal's, and the bare levels the strained film's.", "hse06_gap_eV": 3.11, "r2scan_rvv10_gap_without_spin_orbit_coupling_eV": 3.15, "spin_orbit_coupling_included": true, "bare_ionisation_energy_eV": 6.27, "bare_electron_affinity_eV": 3.15}, "fit": "3 cells of MgTe(10-10) on 8 of MgBr₂(0001), with [0001] along [11-20], in 101.3 Å² and 132 atoms; the film is strained by +2.8% and −3.1% in the plane and +0.3% along its normal", "values": {"valence_offset_eV": 1.78, "conduction_offset_eV": -0.57, "work_of_separation_J_per_m2": 0.13, "shortest_distance_across_A": 3.66, "interface_dipole_eV": 0.19, "alignment": "straddling (type I), with the lower conduction edge in MgTe and the higher valence edge in MgTe"}, "standard_errors": {}, "definitions": {"valence_offset_eV": "The film's valence edge less the substrate's.", "conduction_offset_eV": "The film's conduction edge less the substrate's.", "work_of_separation_J_per_m2": "The energy to part the interface into two relaxed slabs, with the film still strained.", "shortest_distance_across_A": "The shortest distance between an atom of the substrate and one of the film.", "interface_dipole_eV": "How far joining raises the film's levels against the substrate's, from where a common vacuum level puts them."}, "search": ["the learned potential PET-MAD, with D3's dispersion, relaxed 32 placings, and has a work of separation of 0.15 J/m² for this one", "MgBr₂ ends, before relaxing and in one cell of its face, in Br, Mg at 1.5 Å, Br at 3.0 Å", "MgTe ends, before relaxing and in one cell of its face, in MgTe, MgTe at 1.3 Å"], "other_endings": [], "bonding": "shortest distance across 3.66 Å (Te–Br, the film's atom first); contacts within 1.17 times their covalent radii and 0.7 Å of both atoms' shortest: none", "structure": {"cell_A": [[7.647, 0.0, 0.0], [0.0, 13.245, 0.0], [0.0, 0.0, 50.4]], "symbols": "Br Mg Br Br Mg Br Br Mg Br Br Mg Br Br Mg Br Br Mg Br Br Mg Br Br Mg Br Br Mg Br Br Mg Br Br Mg Br Br Mg Br Br Mg Br Br Mg Br Br Mg Br Br Mg Br Br Mg Br Br Mg Br Br Mg Br Br Mg Br Br Mg Br Br Mg Br Br Mg Br Br Mg Br Mg Te Mg Te Mg Te Mg Te Mg Te Mg Te Mg Te Mg Te Mg Te Mg Te Mg Te Mg Te Mg Te Mg Te Mg Te Mg Te Mg Te Mg Te Mg Te Mg Te Mg Te Mg Te Mg Te Mg Te Mg Te Mg Te Mg Te Mg Te Mg Te Mg Te", "substrate_atoms": 72, "positions_from_the_learned_potential_A": [[1.91, 1.1, 7.01], [0.0, 0.0, 8.52], [0.0, 2.21, 10.01], [1.91, 1.1, 13.27], [0.0, 0.0, 14.77], [-0.0, 2.21, 16.27], [1.94, 1.1, 19.48], [0.01, 0.01, 20.96], [7.64, 2.23, 22.39], [5.74, 1.1, 7.01], [3.82, 0.0, 8.52], [3.83, 2.21, 10.01], [5.74, 1.1, 13.27], [3.82, -0.0, 14.77], [3.82, 2.21, 16.27], [5.72, 1.09, 19.48], [3.85, 0.0, 21.0], [3.84, 2.22, 22.52], [3.83, 4.42, 7.01], [1.91, 3.31, 8.52], [1.91, 5.52, 10.01], [3.82, 4.42, 13.27], [1.91, 3.31, 14.77], [1.91, 5.52, 16.27], [3.85, 4.42, 19.46], [1.92, 3.31, 20.92], [1.95, 5.49, 22.44], [1.91, 7.73, 7.01], [0.0, 6.63, 8.52], [0.0, 8.83, 10.01], [1.91, 7.73, 13.27], [-0.0, 6.62, 14.77], [-0.0, 8.83, 16.27], [1.94, 7.75, 19.52], [0.01, 6.63, 20.98], [0.02, 8.81, 22.51], [0.0, 4.42, 7.01], [5.74, 3.31, 8.52], [5.74, 5.52, 10.01], [7.65, 4.42, 13.27], [5.74, 3.31, 14.77], [5.74, 5.52, 16.27], [0.0, 4.45, 19.45], [5.75, 3.33, 20.94], [5.75, 5.51, 22.51], [5.74, 7.73, 7.01], [3.82, 6.63, 8.52], [3.83, 8.83, 10.01], [5.74, 7.73, 13.27], [3.82, 6.62, 14.77], [3.82, 8.83, 16.27], [5.74, 7.75, 19.52], [3.85, 6.62, 20.98], [3.83, 8.83, 22.57], [3.83, 11.04, 7.01], [1.91, 9.94, 8.52], [1.91, 12.14, 10.01], [3.82, 11.04, 13.27], [1.91, 9.93, 14.77], [1.91, 12.14, 16.27], [3.85, 11.02, 19.55], [1.92, 9.95, 21.03], [1.94, 12.18, 22.49], [0.0, 11.04, 7.01], [5.74, 9.94, 8.52], [5.74, 12.14, 10.01], [7.65, 11.04, 13.27], [5.74, 9.93, 14.77], [5.74, 12.14, 16.27], [0.01, 11.04, 19.52], [5.76, 9.94, 21.04], [5.76, 12.16, 22.54], [7.08, 4.14, 42.5], [4.57, 4.14, 43.39], [3.81, 1.93, 41.93], [0.92, 1.93, 41.8], [7.6, 1.94, 39.16], [4.79, 1.94, 39.25], [3.82, 12.98, 37.86], [1.01, 12.98, 37.87], [7.65, 4.15, 35.27], [4.83, 4.15, 35.26], [3.82, 1.94, 33.9], [1.01, 1.94, 33.92], [7.65, 1.94, 31.31], [4.83, 1.94, 31.3], [3.8, 12.98, 29.96], [1.0, 12.97, 29.98], [0.03, 4.14, 27.3], [4.79, 4.15, 27.33], [3.42, 1.93, 26.45], [0.82, 1.91, 25.93], [7.08, 8.56, 42.5], [4.57, 8.55, 43.39], [3.81, 6.35, 41.93], [0.92, 6.35, 41.8], [7.6, 6.36, 39.16], [4.79, 6.36, 39.25], [3.82, 4.15, 37.86], [1.01, 4.15, 37.87], [7.65, 8.56, 35.27], [4.83, 8.56, 35.26], [3.82, 6.36, 33.9], [1.01, 6.36, 33.92], [7.65, 6.36, 31.31], [4.83, 6.36, 31.3], [3.8, 4.14, 29.96], [0.99, 4.15, 29.97], [0.0, 8.56, 27.32], [4.76, 8.56, 27.34], [3.34, 6.35, 26.52], [0.75, 6.36, 25.88], [7.08, 12.97, 42.5], [4.57, 12.97, 43.39], [3.81, 10.76, 41.93], [0.92, 10.77, 41.8], [7.6, 10.77, 39.16], [4.79, 10.77, 39.25], [3.82, 8.56, 37.86], [1.01, 8.56, 37.87], [7.65, 12.98, 35.27], [4.83, 12.98, 35.26], [3.82, 10.77, 33.9], [1.01, 10.77, 33.92], [7.65, 10.77, 31.31], [4.83, 10.77, 31.3], [3.79, 8.56, 29.98], [0.99, 8.56, 29.98], [0.04, 12.95, 27.31], [4.79, 12.96, 27.32], [3.35, 10.76, 26.5], [0.76, 10.75, 25.87]], "relaxed_positions_A": [[1.91, 1.1, 7.01], [0.0, 0.0, 8.52], [0.0, 2.21, 10.01], [1.91, 1.1, 13.27], [0.0, 0.0, 14.77], [0.0, 2.21, 16.27], [1.94, 1.1, 19.46], [0.01, 0.01, 20.97], [7.64, 2.24, 22.39], [5.74, 1.1, 7.01], [3.82, 0.0, 8.52], [3.83, 2.21, 10.01], [5.74, 1.1, 13.27], [3.82, 0.0, 14.77], [3.82, 2.21, 16.27], [5.73, 1.09, 19.47], [3.85, 0.0, 20.99], [3.84, 2.22, 22.49], [3.83, 4.42, 7.01], [1.91, 3.31, 8.52], [1.91, 5.52, 10.01], [3.82, 4.42, 13.27], [1.91, 3.31, 14.77], [1.91, 5.52, 16.27], [3.85, 4.42, 19.45], [1.92, 3.31, 20.92], [1.95, 5.48, 22.43], [1.91, 7.73, 7.01], [0.0, 6.63, 8.52], [0.0, 8.83, 10.01], [1.91, 7.73, 13.27], [0.0, 6.62, 14.77], [0.0, 8.83, 16.27], [1.94, 7.75, 19.51], [0.02, 6.63, 21.0], [0.01, 8.81, 22.51], [0.0, 4.42, 7.01], [5.74, 3.31, 8.52], [5.74, 5.52, 10.01], [7.65, 4.42, 13.27], [5.74, 3.31, 14.77], [5.74, 5.52, 16.27], [0.01, 4.45, 19.44], [5.74, 3.32, 20.94], [5.75, 5.51, 22.5], [5.74, 7.73, 7.01], [3.82, 6.63, 8.52], [3.83, 8.83, 10.01], [5.74, 7.73, 13.27], [3.82, 6.62, 14.77], [3.82, 8.83, 16.27], [5.74, 7.74, 19.51], [3.85, 6.62, 20.99], [3.83, 8.83, 22.55], [3.83, 11.04, 7.01], [1.91, 9.94, 8.52], [1.91, 12.14, 10.01], [3.82, 11.04, 13.27], [1.91, 9.93, 14.77], [1.91, 12.14, 16.27], [3.85, 11.02, 19.53], [1.92, 9.94, 21.04], [1.94, 12.19, 22.48], [0.0, 11.04, 7.01], [5.74, 9.94, 8.52], [5.74, 12.14, 10.01], [7.65, 11.04, 13.27], [5.74, 9.93, 14.77], [5.74, 12.14, 16.27], [0.01, 11.04, 19.52], [5.76, 9.94, 21.05], [5.76, 12.16, 22.53], [7.09, 4.14, 42.53], [4.58, 4.13, 43.41], [3.82, 1.92, 41.96], [0.93, 1.93, 41.82], [7.61, 1.93, 39.19], [4.8, 1.94, 39.28], [3.83, 12.97, 37.89], [1.02, 12.97, 37.9], [7.66, 4.14, 35.3], [4.85, 4.14, 35.29], [3.83, 1.94, 33.93], [1.02, 1.94, 33.94], [7.66, 1.94, 31.34], [4.85, 1.93, 31.33], [3.82, 12.97, 30.0], [1.0, 12.97, 29.98], [0.03, 4.15, 27.33], [4.79, 4.16, 27.35], [3.39, 1.93, 26.59], [0.81, 1.92, 25.93], [7.09, 8.55, 42.53], [4.58, 8.55, 43.41], [3.82, 6.34, 41.96], [0.93, 6.34, 41.82], [7.61, 6.35, 39.19], [4.8, 6.35, 39.28], [3.83, 4.14, 37.89], [1.02, 4.14, 37.9], [7.66, 8.56, 35.3], [4.85, 8.56, 35.29], [3.83, 6.35, 33.93], [1.02, 6.35, 33.94], [7.66, 6.35, 31.34], [4.85, 6.35, 31.33], [3.81, 4.14, 30.0], [1.0, 4.15, 29.97], [0.0, 8.56, 27.34], [4.76, 8.55, 27.36], [3.31, 6.35, 26.63], [0.74, 6.37, 25.89], [7.09, 12.97, 42.53], [4.58, 12.96, 43.41], [3.82, 10.75, 41.96], [0.93, 10.76, 41.82], [7.61, 10.76, 39.19], [4.8, 10.77, 39.28], [3.83, 8.56, 37.89], [1.02, 8.56, 37.9], [7.66, 12.97, 35.3], [4.85, 12.97, 35.29], [3.83, 10.77, 33.93], [1.02, 10.77, 33.94], [7.66, 10.77, 31.34], [4.85, 10.77, 31.33], [3.81, 8.56, 30.01], [1.0, 8.56, 29.98], [0.04, 12.95, 27.34], [4.79, 12.95, 27.35], [3.32, 10.76, 26.61], [0.76, 10.75, 25.88]], "largest_force_eV_per_A": 0.027}, "run_times": ["structure search with the learned potential PET-MAD and D3 (132 atoms): 168 s on 16 vCPUs (AMD EPYC).", "r²SCAN+rVV10 potentials and edges of a bulk crystal in our DFT code, 2 runs (3 to 4 atoms): 4 to 13 s each on 16 vCPUs (AMD EPYC).", "HSE06 band edges of a bulk crystal in our DFT code, 2 runs (3 to 4 atoms): 5 to 11 s each on 16 vCPUs (AMD EPYC).", "r²SCAN+rVV10 relaxation of a slab in our DFT code, 3 runs (60 to 132 atoms): 34 to 205 s each on 16 vCPUs (AMD EPYC).", "r²SCAN+rVV10 single point of a slab in our DFT code, 3 runs (60 to 132 atoms): 36 to 180 s each on 16 vCPUs (AMD EPYC)."]}